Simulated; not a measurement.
{"subject": "Diffusion of H along the coincidence interface of Rh(111) with Al-terminated α-Al2O3(0001)", "series": ["Solutes and the host's own atoms diffusing along the coincidence interface of Rh(111) with Al-terminated α-Al2O3(0001), in which the moving element changes", "Diffusion of H along interfaces of Rh (fcc), in which the liner or cap changes"], "method": "Plane-wave PAW r²SCAN, at a cutoff of 540 eV, with no spin–orbit coupling, zero-point energy, tunnelling or entropy. The periodic cell has 164 sites and one defect, 9.3 Å from its images. Its size is fixed, as are the atoms at its second interface, 15.2 Å away through the Rh and 9.7 Å on the other side. The perfect crystal's cell has 108 sites, and meshes that are about as dense. A learned potential proposed the defect's forms and the hops between them, some of several atoms at once, from 4.5 Å into the Rh, where heights are negative, to 1.0 Å beyond the interface. The guest wasn't tried on the sites of the Al2O3 or inside that, where it may lie lower. An optimiser of ours then relaxed on r²SCAN's forces the forms that might be lowest, and the forms and saddles of the lowest routes, aiming at 0.03 eV/Å, on 6 k-points and with a Gaussian smearing of 0.25 eV. Those runs had no spin. Hops in which atoms pass from site to site in a ring round the cell were left out. Each relaxed hop was traced from end to end, in steps that move no atom by more than about 0.7 Å, so a short one may have no points but its ends and its top. No frequencies were calculated. Each energy is a single point on 33 k-points, with a search for lower electronic states, extrapolated from a smearing of 0.15 eV. There the program solves a few k-points and interpolates to the rest, and the search's trials take a coarser mesh. The other methods are such single points on r²SCAN's deciding structures, on 33 k-points, scaled to their own volume of Rh: PBEsol (510 eV, lengths × 0.9943) and RPBE (510 eV, lengths × 1.0142). Lengths, charges and moments are r²SCAN's. A route is a chain of hops that carries H on without end, at least partly along the named direction, and its migration barrier is its highest point over that defect's lowest form. Each activation energy counts from the lowest state in its own cell, so where the interface binds the mover it can have a higher one than the crystal and still carry more. An activation energy adds the cost of forming that defect from the lowest state of H in the same cell, with the host's atoms taken from or given to the perfect crystal. H was made to travel only as an interstitial.", "known_errors": "In random cases without a gap, a second search, twice as hard and on another potential, changed the easiest direction's value by 0.03 eV on average (2% of the mean value), and by over 0.1 eV in 4 of 32, and the other direction's by 0.02 eV on average (1% of the mean value), and by over 0.1 eV in 3 of 32. In tests, mostly of metals' grain boundaries, a new search in a cell of about twice the area changed the easiest direction's value by 0.15 eV on average (8% of the mean value), and by over 0.1 eV in 7 of 12, and the other direction's by 0.13 eV on average (6% of the mean value), and by over 0.1 eV in 3 of 11. One ordered boundary or interface at 0 K isn't a real one, which is more disordered and has many routes.", "lab_check": "This sort missed its lab check, of activation energies along wires' interfaces. Differences between liners or caps were off by 0.39 eV, or 128% of their measured size. Real liners and caps are often amorphous, and ours are crystals.", "clean_interface": {"method": "r²SCAN", "surface_cells_of_wire_and_partner": [3, 1], "angle_between_their_shortest_lattice_vectors_deg": 30.0, "wire_strain_percent": 0, "partner_principal_strains_percent": [-2.2, -2.2], "wire_thickness_A": 15.2, "partner_thickness_A": 9.7, "wire_atoms_in_a_full_layer": 12, "wire_atoms_added_at_the_interface": 0, "wires_outer_layers": [{"atoms": 12, "spacing_from_the_partners_first_layer_A": 1.94}], "pairs_across_the_interface": {"Rh-Al": {"shortest_A": 2.54, "within_3.16_A": {"pairs_per_nm2": 16.0, "mean_A": 2.54}}, "Rh-O": {"shortest_A": 2.33, "within_2.5_A": {"pairs_per_nm2": 16.0, "mean_A": 2.33}}}, "work_of_separation_J_m2": 1.43, "work_of_parting_one_layer_within_the_wire_J_m2": 4.7, "found_by": "learned potentials' searches over translations and the number of the wire's atoms, with the lowest forms relaxed in r²SCAN. The orientation and termination were chosen, and the interface was kept sharp.", "works_between_the_materials": "They're of this form in a slab with the oxide's far face bare, since a second interface raises them."}, "in_the_perfect_crystal": [{"defect": "H on a site", "searched": {"PET-MAD": {"starts": 5, "forms": 1}, "r²SCAN": {"forms": 1}}, "forms": [{"form": "A", "H": {"neighbours_A": {"Rh": [1.81, 1.81, 1.81]}, "next_atom_beyond_those_A": 2.94, "Voronoi_volume_A3": 12.0, "from_the_nearest_Rh_site_A": 1.25, "Bader_charge_e": -0.11}, "over_the_lowest_form_eV": {"r²SCAN": 0.0}}], "lowest_form_over_the_lowest_state_of_H_here_eV": {"r²SCAN": 1.33, "PBEsol": 1.6, "RPBE": 1.29}}, {"defect": "H as an interstitial", "searched": {"PET-MAD": {"starts": 23, "forms": 2, "paths": 8}, "r²SCAN": {"forms": 2, "paths": 1}}, "forms": [{"form": "A", "H": {"neighbours_A": {"Rh": [1.94, 1.94, 1.94, 1.94, 1.94, 1.94]}, "next_atom_beyond_those_A": 3.3, "Voronoi_volume_A3": 7.3, "Bader_charge_e": -0.1}, "over_the_lowest_form_eV": {"r²SCAN": 0.0}}, {"form": "B", "H": {"neighbours_A": {"Rh": [1.74, 1.74, 1.74, 1.74]}, "next_atom_beyond_those_A": 3.16, "Voronoi_volume_A3": 8.3, "Bader_charge_e": -0.18}, "over_the_lowest_form_eV": {"r²SCAN": 0.24}}], "lowest_form_over_the_lowest_state_of_H_here_eV": {"r²SCAN": 0.0, "PBEsol": 0.0, "RPBE": 0.0}, "main_hops": [{"hop": 1, "between_forms": ["A", "B"], "atoms_that_move_A": [["H", 1.64]], "H_at_the_top": {"neighbours_A": {"Rh": [1.67, 1.67, 1.68]}, "next_atom_beyond_those_A": 2.21, "Voronoi_volume_A3": 8.2, "Bader_charge_e": -0.14}, "top_over_its_two_ends_eV": {"r²SCAN": [0.38, 0.14]}, "top_over_the_lowest_form_eV": {"r²SCAN": 0.38}}], "lowest_route_in_any_direction": {"hops_in_a_repeat": 2, "repeat_A": 2.69, "highest_hop": 1, "migration_barrier_eV": {"r²SCAN": 0.38, "PBEsol": 0.49, "RPBE": 0.37}}}], "at_the_interface": [{"defect": "H on a site", "searched": {"PET-MAD": {"starts": 20, "forms": 8}, "r²SCAN": {"forms": 1}}, "forms": [{"form": "A", "H": {"height_A": -1.24, "neighbours_A": {"Rh": [1.77, 1.79, 1.94]}, "next_atom_beyond_those_A": 2.86, "Voronoi_volume_A3": 12.0, "from_the_nearest_Rh_site_A": 1.12, "Bader_charge_e": -0.12, "moment_muB": -0.0}, "over_the_lowest_form_eV": {"r²SCAN": 0.0}}], "lowest_form_over_the_lowest_state_of_H_here_eV": {"r²SCAN": 0.55, "PBEsol": 0.62, "RPBE": 0.49}}, {"defect": "H as an interstitial", "searched": {"PET-MAD": {"starts": 67, "forms": 14, "paths": 167}, "r²SCAN": {"forms": 6, "paths": 3, "further_tops_looked_at": 3}}, "forms": [{"form": "A", "H": {"height_A": -1.95, "neighbours_A": {"Rh": [1.86, 1.86, 1.88, 1.95, 2.06, 2.07]}, "next_atom_beyond_those_A": 3.2, "Voronoi_volume_A3": 7.3, "moment_muB": -0.0}, "over_the_lowest_form_eV": {"r²SCAN": 0.0}}, {"form": "B", "H": {"height_A": -0.36, "neighbours_A": {"Rh": [1.72, 1.72, 1.72]}, "next_atom_beyond_those_A": 2.35, "Voronoi_volume_A3": 8.3, "Bader_charge_e": -0.1, "moment_muB": -0.0}, "over_the_lowest_form_eV": {"r²SCAN": 0.03}}, {"form": "C", "H": {"height_A": -4.24, "neighbours_A": {"Rh": [1.91, 1.92, 1.92, 1.95, 1.95, 1.96]}, "next_atom_beyond_those_A": 3.27, "Voronoi_volume_A3": 7.2, "moment_muB": -0.0}, "over_the_lowest_form_eV": {"r²SCAN": 0.06}}, {"form": "D", "H": {"height_A": -0.42, "neighbours_A": {"Rh": [1.72, 1.72, 1.73]}, "next_atom_beyond_those_A": 2.09, "Voronoi_volume_A3": 8.1, "Bader_charge_e": -0.18, "moment_muB": -0.0}, "over_the_lowest_form_eV": {"r²SCAN": 0.07}}, {"form": "E", "H": {"height_A": -1.47, "neighbours_A": {"Rh": [1.76, 1.78, 1.78, 1.78]}, "next_atom_beyond_those_A": 2.48, "Voronoi_volume_A3": 8.3, "moment_muB": -0.0}, "over_the_lowest_form_eV": {"r²SCAN": 0.11}}], "lowest_form_over_the_lowest_state_of_H_here_eV": {"r²SCAN": 0.0, "PBEsol": 0.0, "RPBE": 0.0}, "main_hops": [{"hop": 1, "between_forms": ["A", "E"], "atoms_that_move_A": [["H", 1.47]], "H_at_the_top": {"height_A": -1.65, "neighbours_A": {"Rh": [1.7, 1.7, 1.7]}, "next_atom_beyond_those_A": 2.28, "Voronoi_volume_A3": 8.3, "moment_muB": -0.0}, "top_over_its_two_ends_eV": {"r²SCAN": [0.22, 0.11]}, "top_over_the_lowest_form_eV": {"r²SCAN": 0.22}}, {"hop": 2, "between_forms": ["A", "D"], "atoms_that_move_A": [["H", 1.54]], "H_at_the_top": {"height_A": -1.08, "neighbours_A": {"Rh": [1.67, 1.67, 1.68]}, "next_atom_beyond_those_A": 2.54, "Voronoi_volume_A3": 8.4, "Bader_charge_e": -0.15, "moment_muB": -0.0}, "top_over_its_two_ends_eV": {"r²SCAN": [0.22, 0.15]}, "top_over_the_lowest_form_eV": {"r²SCAN": 0.22}}, {"hop": 3, "between_forms": ["D", "B"], "atoms_that_move_A": [["H", 1.56]], "H_at_the_top": {"height_A": -0.18, "neighbours_A": {"Rh": [1.64, 1.65]}, "next_atom_beyond_those_A": 2.1, "Voronoi_volume_A3": 8.2, "Bader_charge_e": -0.07, "moment_muB": -0.0}, "top_over_its_two_ends_eV": {"r²SCAN": [0.22, 0.26]}, "top_over_the_lowest_form_eV": {"r²SCAN": 0.29}}], "lowest_route_along_[-101]": {"hops_in_a_repeat": 6, "repeat_A": {"[-101]": 4.03, "[1-21]": 2.33}, "highest_hop": 3, "migration_barrier_eV": {"r²SCAN": 0.29, "PBEsol": 0.31, "RPBE": 0.23}}, "lowest_route_along_[1-21]": {"hops_in_a_repeat": 6, "repeat_A": {"[-101]": 4.03, "[1-21]": 2.33}, "highest_hop": 3, "migration_barrier_eV": {"r²SCAN": 0.29, "PBEsol": 0.31, "RPBE": 0.23}}}], "result": {"in the perfect crystal": {"carried_in_r²SCAN_by": "H as an interstitial", "activation_energy_eV": {"r²SCAN": 0.38, "PBEsol": 0.49, "RPBE": 0.37}}, "along [-101]": {"carried_in_r²SCAN_by": "H as an interstitial", "activation_energy_eV": {"r²SCAN": 0.29, "PBEsol": 0.31, "RPBE": 0.23}}, "along [1-21]": {"carried_in_r²SCAN_by": "H as an interstitial", "activation_energy_eV": {"r²SCAN": 0.29, "PBEsol": 0.31, "RPBE": 0.23}}, "segregation_energy_eV_negative_if_bound": {"r²SCAN": -0.01, "PBEsol": 0.02, "RPBE": -0.02}, "easiest_top_over_the_lowest_state_in_the_perfect_crystal_eV": {"r²SCAN": 0.28, "PBEsol": 0.33, "RPBE": 0.21}, "easiest_direction_less_the_perfect_crystal_eV": {"r²SCAN": -0.08, "PBEsol": -0.18, "RPBE": -0.14}, "agreement": "The methods agree on the sign. In r²SCAN, PBEsol and RPBE the activation energy is lower along the interface. They span 0.10 eV, or 56% of the largest.", "with_the_segregation_energy_counted": {"about": "That difference plus the segregation energy is the change in the activation energy of the flux of H, while it's dilute and in equilibrium with the perfect crystal. A strongly bound one soon fills its sites, and then gains less.", "easiest_direction_less_the_perfect_crystal_eV": {"r²SCAN": -0.09, "PBEsol": -0.16, "RPBE": -0.16}, "agreement": "The methods agree on the sign. In r²SCAN, PBEsol and RPBE that flux has a lower activation energy along the interface. They span 0.07 eV, or 44% of the largest."}, "log10_rates": {"about": "The common logarithm of (kT/h) exp(−E/kT), per second, with that activation energy as E. The prefactor is assumed, and entropies and correlation are left out, so it may be off by a few powers of ten.", "at_100_C": {"easiest direction": {"r²SCAN": 9.0, "PBEsol": 8.7, "RPBE": 9.8, "spread": 1.1}, "perfect crystal": {"r²SCAN": 7.8, "PBEsol": 6.3, "RPBE": 7.9, "spread": 1.6}}, "at_400_C": {"easiest direction": {"r²SCAN": 11.0, "PBEsol": 10.8, "RPBE": 11.4, "spread": 0.6}, "perfect crystal": {"r²SCAN": 10.3, "PBEsol": 9.5, "RPBE": 10.4, "spread": 0.9}}}}, "structures": {"of": "H as an interstitial, at the interface, relaxed in r²SCAN", "cell_A": [[8.0621, 4.6546, 0.0], [-8.0621, 4.6546, 0.0], [0.0, 0.0, 24.9]], "interface_at_z_A": 12.45, "symbols": "Rh Rh Rh O O O Al Rh Rh Rh O O O Al Rh Rh Rh O O O Al Rh Rh Rh O O O Al Rh Rh Rh Rh Rh Rh Rh Rh Rh Rh Rh Rh Rh Rh Rh Rh Rh Rh Al O O O Al Al O O O Al Al O O O Al Al Rh Rh Rh Rh Rh Rh Rh Rh Rh Rh Rh Rh Rh Rh Rh Rh Rh Rh Al O O O Al Al O O O Al Al O O O Al Al Rh Rh Rh Rh Rh Rh Rh Rh Rh Rh Rh Rh Rh Rh Rh Rh Rh Rh Al O O O Al Al O O O Al Al O O O Al Al Rh Rh Rh Rh Rh Rh Rh Rh Rh Rh Rh Rh Rh Rh Rh Rh Rh Rh Al O O O Al Al O O O Al Al O O O Al Al H", "lowest_form_A": [[1.34, 3.87, 23.28], [0.01, 1.55, 23.28], [2.69, 1.56, 23.28], [1.31, 0.84, 20.36], [2.65, 3.04, 20.36], [0.08, 3.1, 20.36], [-1.34, 2.33, 20.96], [-2.7, 6.2, 23.28], [-4.02, 3.88, 23.28], [-1.34, 3.89, 23.28], [-2.72, 3.17, 20.36], [-1.38, 5.37, 20.36], [-3.95, 5.43, 20.36], [-5.37, 4.66, 20.96], [5.37, 6.2, 23.28], [4.04, 3.88, 23.28], [6.72, 3.89, 23.28], [5.34, 3.17, 20.36], [6.68, 5.37, 20.36], [4.11, 5.43, 20.36], [2.69, 4.66, 20.96], [1.34, 8.53, 23.28], [0.01, 6.2, 23.28], [2.69, 6.22, 23.28], [1.31, 5.5, 20.36], [2.65, 7.69, 20.36], [0.08, 7.76, 20.36], [-1.34, 6.98, 20.96], [-1.34, 0.79, 0.54], [-2.68, 3.1, 0.54], [-0.01, 3.1, 0.54], [-0.0, 0.0, 2.71], [-1.34, 2.33, 2.73], [1.34, 2.33, 2.7], [-2.69, 1.55, 4.92], [0.0, 1.55, 4.92], [2.69, 1.55, 4.92], [-1.34, 0.78, 7.12], [-2.68, 3.11, 7.12], [0.0, 3.11, 7.12], [0.0, 0.0, 9.32], [-1.34, 2.33, 9.3], [1.34, 2.33, 9.28], [-2.6, 1.51, 11.52], [0.0, 1.63, 11.48], [2.61, 1.51, 11.48], [0.0, -0.0, 13.42], [1.43, 3.79, 13.82], [0.03, 1.67, 13.82], [2.57, 1.52, 13.82], [-1.34, 2.33, 14.8], [1.34, 2.33, 15.06], [-1.34, 0.87, 15.98], [-0.09, 3.06, 15.98], [-2.61, 3.05, 15.98], [0.0, 0.0, 16.92], [-1.34, 2.33, 17.4], [0.02, 1.44, 18.19], [2.77, 1.62, 18.19], [1.24, 3.92, 18.19], [1.34, 2.33, 19.24], [0.0, 0.0, 19.5], [-5.37, 3.12, 0.54], [-6.71, 5.42, 0.54], [-4.04, 5.43, 0.54], [-4.03, 2.33, 2.71], [-5.38, 4.66, 2.73], [-2.69, 4.66, 2.7], [-6.72, 3.88, 4.92], [-4.03, 3.88, 4.91], [-1.34, 3.88, 4.92], [-5.38, 3.11, 7.12], [-6.72, 5.43, 7.12], [-4.03, 5.43, 7.12], [-4.03, 2.36, 9.28], [-5.38, 4.66, 9.29], [-2.68, 4.66, 9.28], [-6.65, 3.84, 11.48], [-4.03, 3.97, 11.48], [-1.42, 3.84, 11.48], [-4.03, 2.33, 13.43], [-2.6, 6.12, 13.82], [-4.0, 4.0, 13.82], [-1.46, 3.85, 13.82], [-5.38, 4.65, 14.8], [-2.68, 4.66, 15.06], [-5.37, 3.2, 15.98], [-4.12, 5.39, 15.98], [-6.64, 5.38, 15.98], [-4.03, 2.33, 16.92], [-5.37, 4.66, 17.4], [-4.01, 3.77, 18.19], [-1.26, 3.95, 18.19], [-2.79, 6.24, 18.19], [-2.69, 4.66, 19.24], [-4.03, 2.33, 19.5], [2.69, 3.12, 0.54], [1.35, 5.42, 0.54], [4.02, 5.43, 0.54], [4.03, 2.33, 2.71], [2.69, 4.66, 2.73], [5.37, 4.66, 2.71], [1.34, 3.88, 4.92], [4.03, 3.88, 4.91], [6.72, 3.88, 4.92], [2.69, 3.1, 7.12], [1.34, 5.43, 7.12], [4.03, 5.43, 7.11], [4.03, 2.32, 9.31], [2.67, 4.64, 9.27], [5.39, 4.64, 9.26], [1.4, 3.83, 11.48], [4.03, 3.92, 11.5], [6.65, 3.83, 11.48], [4.03, 2.32, 13.44], [5.46, 6.12, 13.82], [4.07, 3.99, 13.83], [6.6, 3.85, 13.82], [2.69, 4.65, 14.8], [5.38, 4.65, 15.06], [2.69, 3.2, 15.98], [3.94, 5.39, 15.98], [1.43, 5.38, 15.98], [4.03, 2.33, 16.92], [2.69, 4.66, 17.4], [4.05, 3.77, 18.19], [6.8, 3.95, 18.19], [5.27, 6.24, 18.19], [5.38, 4.66, 19.24], [4.03, 2.33, 19.5], [-1.34, 5.44, 0.54], [-2.68, 7.75, 0.54], [-0.01, 7.75, 0.54], [0.0, 4.66, 2.71], [-1.34, 6.98, 2.73], [1.34, 6.98, 2.71], [-2.69, 6.21, 4.92], [0.0, 6.21, 4.92], [2.68, 6.21, 4.92], [-1.34, 5.43, 7.12], [-2.69, 7.76, 7.12], [-0.0, 7.76, 7.11], [-0.0, 4.66, 9.32], [-1.34, 6.98, 9.29], [1.34, 6.99, 9.28], [-2.62, 6.16, 11.48], [-0.01, 6.29, 11.48], [2.59, 6.17, 11.52], [-0.0, 4.65, 13.42], [1.43, 8.44, 13.82], [0.04, 6.32, 13.82], [2.57, 6.18, 13.82], [-1.34, 6.98, 14.8], [1.34, 6.98, 15.06], [-1.34, 5.53, 15.98], [-0.09, 7.71, 15.98], [-2.6, 7.7, 15.98], [0.0, 4.66, 16.92], [-1.34, 6.98, 17.4], [0.02, 6.1, 18.19], [2.77, 6.28, 18.19], [1.24, 8.57, 18.19], [1.34, 6.98, 19.24], [0.0, 4.66, 19.5], [-4.04, 0.93, 10.5]], "top_of_the_easiest_route_A": [[1.34, 3.87, 23.28], [0.01, 1.55, 23.28], [2.69, 1.56, 23.28], [1.31, 0.84, 20.36], [2.65, 3.04, 20.36], [0.08, 3.1, 20.36], [-1.34, 2.33, 20.96], [-2.7, 6.2, 23.28], [-4.02, 3.88, 23.28], [-1.34, 3.89, 23.28], [-2.72, 3.17, 20.36], [-1.38, 5.37, 20.36], [-3.95, 5.43, 20.36], [-5.37, 4.66, 20.96], [5.37, 6.2, 23.28], [4.04, 3.88, 23.28], [6.72, 3.89, 23.28], [5.34, 3.17, 20.36], [6.68, 5.37, 20.36], [4.11, 5.43, 20.36], [2.69, 4.66, 20.96], [1.34, 8.53, 23.28], [0.01, 6.2, 23.28], [2.69, 6.22, 23.28], [1.31, 5.5, 20.36], [2.65, 7.69, 20.36], [0.08, 7.76, 20.36], [-1.34, 6.98, 20.96], [-1.34, 0.79, 0.53], [-2.68, 3.1, 0.54], [-0.01, 3.1, 0.54], [-0.01, 0.0, 2.7], [-1.35, 2.33, 2.72], [1.34, 2.33, 2.7], [-2.69, 1.55, 4.9], [-0.0, 1.55, 4.91], [2.68, 1.55, 4.9], [-1.35, 0.78, 7.1], [-2.7, 3.11, 7.1], [-0.0, 3.11, 7.1], [-0.0, 0.0, 9.3], [-1.35, 2.33, 9.24], [1.35, 2.34, 9.24], [-2.74, 1.51, 11.36], [0.04, 1.6, 11.43], [2.62, 1.51, 11.47], [0.0, 0.02, 13.43], [1.43, 3.79, 13.82], [0.05, 1.65, 13.91], [2.57, 1.52, 13.82], [-1.34, 2.33, 14.84], [1.35, 2.32, 15.08], [-1.34, 0.87, 16.03], [-0.08, 3.06, 16.01], [-2.6, 3.07, 16.02], [0.01, -0.0, 16.92], [-1.34, 2.33, 17.42], [0.03, 1.44, 18.2], [2.78, 1.62, 18.19], [1.25, 3.92, 18.19], [1.35, 2.33, 19.24], [0.0, 0.0, 19.5], [-5.38, 3.12, 0.54], [-6.71, 5.42, 0.54], [-4.04, 5.43, 0.54], [-4.04, 2.33, 2.7], [-5.38, 4.66, 2.72], [-2.69, 4.65, 2.7], [-6.72, 3.88, 4.91], [-4.04, 3.88, 4.9], [-1.35, 3.88, 4.91], [-5.39, 3.11, 7.1], [-6.72, 5.43, 7.1], [-4.04, 5.43, 7.11], [-4.05, 2.34, 9.26], [-5.39, 4.66, 9.28], [-2.69, 4.66, 9.27], [-6.66, 3.83, 11.48], [-4.04, 3.95, 11.47], [-1.42, 3.84, 11.46], [-4.01, 2.32, 13.43], [-2.6, 6.12, 13.81], [-4.0, 3.99, 13.81], [-1.46, 3.83, 13.83], [-5.37, 4.65, 14.79], [-2.68, 4.65, 15.05], [-5.36, 3.2, 15.97], [-4.11, 5.39, 15.98], [-6.62, 5.37, 16.0], [-4.03, 2.33, 16.92], [-5.37, 4.66, 17.39], [-4.01, 3.78, 18.19], [-1.26, 3.95, 18.2], [-2.79, 6.24, 18.19], [-2.69, 4.66, 19.24], [-4.03, 2.33, 19.5], [2.69, 3.12, 0.54], [1.35, 5.42, 0.54], [4.02, 5.43, 0.54], [4.03, 2.33, 2.7], [2.69, 4.66, 2.72], [5.37, 4.66, 2.7], [1.34, 3.88, 4.91], [4.03, 3.88, 4.91], [6.71, 3.88, 4.9], [2.69, 3.11, 7.1], [1.34, 5.43, 7.11], [4.02, 5.43, 7.1], [4.02, 2.33, 9.3], [2.68, 4.66, 9.28], [5.37, 4.64, 9.24], [1.4, 3.84, 11.47], [4.01, 3.94, 11.47], [6.63, 3.84, 11.47], [4.03, 2.33, 13.44], [5.43, 6.12, 13.94], [4.07, 3.99, 13.82], [6.6, 3.86, 13.82], [2.69, 4.65, 14.79], [5.38, 4.66, 15.08], [2.7, 3.2, 15.98], [3.93, 5.38, 16.01], [1.42, 5.38, 15.97], [4.03, 2.33, 16.92], [2.69, 4.66, 17.4], [4.05, 3.77, 18.19], [6.81, 3.94, 18.19], [5.27, 6.24, 18.2], [5.38, 4.65, 19.24], [4.03, 2.33, 19.49], [-1.34, 5.44, 0.54], [-2.68, 7.75, 0.54], [-0.01, 7.75, 0.54], [-0.0, 4.66, 2.7], [-1.35, 6.98, 2.72], [1.34, 6.98, 2.7], [-2.69, 6.21, 4.91], [-0.0, 6.21, 4.91], [2.68, 6.21, 4.9], [-1.35, 5.43, 7.11], [-2.69, 7.75, 7.1], [-0.01, 7.76, 7.11], [-0.01, 4.66, 9.31], [-1.35, 6.98, 9.29], [1.33, 6.98, 9.27], [-2.63, 6.16, 11.48], [-0.01, 6.28, 11.48], [2.61, 6.16, 11.48], [-0.01, 4.64, 13.43], [1.43, 8.44, 13.81], [0.03, 6.32, 13.8], [2.57, 6.18, 13.81], [-1.34, 6.99, 14.78], [1.35, 6.98, 15.04], [-1.33, 5.53, 15.98], [-0.08, 7.72, 15.97], [-2.6, 7.7, 15.98], [0.0, 4.66, 16.92], [-1.34, 6.98, 17.39], [0.02, 6.1, 18.19], [2.77, 6.28, 18.19], [1.25, 8.57, 18.19], [1.35, 6.98, 19.24], [0.0, 4.66, 19.5], [-1.36, 1.49, 12.27]]}, "run_times": ["search for forms and paths on the learned potential PET-MAD, 12 runs (108 to 165 atoms): 2 to 328 s each on 8 vCPUs (AMD EPYC, Intel Xeon).", "search for forms and paths on the learned potential PET-MAD (165 atoms): 3,064 s on 16 vCPUs (AMD EPYC).", "r²SCAN relaxations of forms, paths and saddles in the DFT code, 10 runs (164 to 165 atoms): 174 to 1,265 s each on 16 vCPUs (AMD EPYC, Intel Xeon).", "r²SCAN single point, with a search for lower electronic states, in the DFT code, 9 runs (164 to 165 atoms): 104 to 127 s each on one H100.", "PBEsol stresses of the perfect crystal, for its lattice, in the DFT code (1 atoms): 6 s on 16 vCPUs (AMD EPYC).", "PBEsol single point, with a search for lower electronic states, in the DFT code, 8 runs (108 to 165 atoms): 22 to 40 s each on one H100.", "RPBE stresses of the perfect crystal, for its lattice, in the DFT code (1 atoms): 5 s on 16 vCPUs (AMD EPYC).", "RPBE single point, with a search for lower electronic states, in the DFT code, 8 runs (108 to 165 atoms): 24 to 44 s each on one H100.", "r²SCAN single point, with a search for lower electronic states, in the DFT code, 2 runs (108 to 164 atoms): 37 to 96 s each on one H200.", "PBEsol single point, with a search for lower electronic states, in the DFT code (164 atoms): 34 s on one H200.", "RPBE single point, with a search for lower electronic states, in the DFT code (164 atoms): 40 s on one H200.", "r²SCAN relaxations of forms, paths and saddles in the DFT code, 4 runs (108 to 109 atoms): 357 to 1,076 s each on 8 vCPUs (Intel Xeon).", "r²SCAN single point, with a search for lower electronic states, in the DFT code, 4 runs (108 to 109 atoms): 318 to 341 s each on 16 vCPUs (AMD EPYC, AMD EPYC 9R45)."]}